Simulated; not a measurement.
{"material": "P4₁2₁2 MgAs₄(100) on R3c BiAlO₃(11-20)", "family": "junctions of semiconductors and insulators", "design": {"substrate": "BiAlO3", "film": "MgAs4", "fit": 1}, "method": "One abrupt interface between two stoichiometric slabs in vacuum, at 0 K, with the film strained to the substrate. Indices are on the axes of each space group's standard setting. Each crystal was relaxed beforehand in r²SCAN+rVV10 in VASP. The learned potential PET-MAD ranked its faces and endings, and with D3 chose the arrangement, and but for magnetic metals and some other magnets set the film's thinning and inner displacements and each slab's far face, which DFT holds as they are. r²SCAN+rVV10 in our DFT code (PAW, 480 eV, dipole correction) relaxed up to 6 Å on each side of the interface, and the same atoms of each slab alone, for up to three pairs of endings. The values are those of the pair whose joined cell has the lowest energy in that DFT, once their unlike far faces are allowed for. The joined cells have the same atoms, and what one far face costs more than another is taken from single points of the same method, on slabs as wide as one repeat of the ending, which have those far faces, as the potential relaxed them, under the same top. Band edges are those of the unstrained bulk crystals in HSE06, plus any spin–orbit shift, lined up by the atoms' potentials in each slab's middle, and followed to the interface along any field there. The spin–orbit shifts of BiAlO₃ are HSE06's own, on that build. They're how far the whole zone's edges move, against the mean potential, when the coupling is turned on. The spin–orbit shifts of MgAs₄ are from r²SCAN in VASP.", "check_against_measurements": {"summary": "The valence offsets were compared with published measurements on 103 pairs, whatever face was measured, and the conduction offsets on 40, many of them derived from measured gaps. They were 0.91 and 0.93 eV off (root mean square). Half of the valence offsets were within 0.38 eV, but 19 missed by over 1 eV, and the worst by 3.9 eV. Sorted afterwards, those with a face that is said to be made neutral by a partly filled plane, or with a warning of a field, did no better than predicting no change, and those with a gap of over 6 eV were about 1.2 eV off. The work and the dipole are unchecked. About a fifth of the library was added after this comparison: most of its magnets, ordered alloys and semimetals, every crystal of over 24 atoms, and those with Pr, Nd or a noble gas.", "properties": {"valence offset": {"bar": "missed, with a mean error in a change of 0.92 eV, against a bar of 0.35 and 1.76 for predicting no change", "least_change_taken_as_resolved": "0.95 eV"}, "conduction offset": {"bar": "missed, with a mean error in a change of 0.70 eV, against a bar of 0.35 and 1.42 for predicting no change", "least_change_taken_as_resolved": "0.95 eV"}}}, "known_limit": "Our DFT code often warns that a k-mesh, which is shifted off Γ, lacks the crystal's symmetry. For 107 bulk crystals with that warning, the HSE06 gaps were within 0.1 eV of VASP's. Its effect on the slabs is untested.", "warnings": ["Nothing tests how far the two crystals would react in time, or whether this interface could be grown. Other faces, endings or oxygen contents can give very different values."], "caution": "Some of these results are doubtful; see the notes after them.", "substrate": {"formula": "BiAlO3", "space_group": "R3c", "lattice_lengths_A": [5.351, 5.351, 13.242], "face": "(11-20)", "cells_in_the_ending": 1, "outer_planes_before_relaxing": "O₂, Bi₂Al₂O at 1.4 Å, O at 1.7 Å, O₄ at 2.8 Å (the cut goes through a plane of O₄, and leaves it partly filled, with O₂)", "on_the_relaxed_bare_face": "each element's outermost atom lies at a depth of 0.0 Å for Bi, 0.5 Å for O and 1.5 Å for Al", "hse06_gap_eV": 3.56, "r2scan_rvv10_gap_without_spin_orbit_coupling_eV": 3.33, "spin_orbit_coupling_included": true, "bare_ionisation_energy_eV": null, "bare_electron_affinity_eV": null}, "film": {"formula": "MgAs4", "space_group": "P4_12_12", "lattice_lengths_A": [5.401, 5.401, 15.846], "face": "(100)", "cells_in_the_ending": 1, "outer_planes_before_relaxing": "Mg, As at 0.9 Å, As₂ at 1.5 Å, As at 2.0 Å (the cut goes through a plane of As₃, and leaves it partly filled, with As)", "on_the_relaxed_bare_face": "each element's outermost atom lies at a depth of 0.0 Å for As and 0.2 Å for Mg", "note": "The lattice lengths are the unstrained crystal's, and the bare levels the strained film's.", "hse06_gap_eV": 1.4, "r2scan_rvv10_gap_without_spin_orbit_coupling_eV": 1.08, "spin_orbit_coupling_included": true, "bare_ionisation_energy_eV": 4.72, "bare_electron_affinity_eV": 3.32}, "fit": "1 cell of MgAs₄(100) on 2 of BiAlO₃(11-20), in 81.8 Å² and 230 atoms; the film is strained by −0.2% and −4.2% in the plane and +1.6% along its normal", "values": {"valence_offset_eV": 2.19, "conduction_offset_eV": 0.03, "work_of_separation_J_per_m2": null, "shortest_distance_across_A": 1.78, "interface_dipole_eV": null, "alignment": "between types I and II, as the two conduction edges are nearly level"}, "standard_errors": {}, "definitions": {"valence_offset_eV": "The film's valence edge less the substrate's.", "conduction_offset_eV": "The film's conduction edge less the substrate's.", "work_of_separation_J_per_m2": "The energy to part the interface into two relaxed slabs, with the film still strained.", "shortest_distance_across_A": "The shortest distance between an atom of the substrate and one of the film.", "interface_dipole_eV": "How far joining raises the film's levels against the substrate's, from where a common vacuum level puts them."}, "search": ["BiAlO₃ ends, before relaxing and in one cell of its face, in O₂, Bi₂Al₂O at 1.4 Å, O at 1.7 Å, O₄ at 2.8 Å (the cut goes through a plane of O₄, and leaves it partly filled, with O₂)", "MgAs₄ ends, before relaxing and in one cell of its face, in Mg, As at 0.9 Å, As₂ at 1.5 Å, As at 2.0 Å (the cut goes through a plane of As₃, and leaves it partly filled, with As)", "MgAs₄ is chiral, and the search may have laid it in either hand"], "other_endings": null, "bonding": "shortest distance across 1.78 Å (As–O, the film's atom first); contacts within 1.17 times their covalent radii and 0.7 Å of both atoms' shortest: As–O 1.2 per nm² at 1.78 Å, Mg–O 3.7 per nm² at 1.99–2.15 Å, As–Bi 2.4 per nm² at 2.81–2.87 Å", "structure": {"cell_A": [[5.388, 0.0, 0.0], [0.146, 15.187, 0.0], [0.0, 0.0, 60.48]], "symbols": "O O O Bi Bi Al Al O O O O O O Bi Bi Al Al O O O O O O Bi Bi Al Al O O O O O O Bi Bi Al Al O O O O O O Bi Bi Al Al O O O O O O Bi Bi Al Al O O O O O O Bi Bi Al Al O O O O O O Bi Bi Al Al O O O O O O Bi Bi Al Al O O O O O O Bi Bi Al Al O O O O O O Bi Bi Al Al O O O O O O Bi Bi Al Al O O O O O O Bi Bi Al Al O O O O O O Bi Bi Al Al O O O Mg As As As As Mg As As As As As As As As Mg Mg As As As As As As As As Mg Mg As As As As As As As As Mg Mg As As As As As As As As Mg Mg As As As As As As As As Mg Mg As As As As As As As As Mg Mg As As As As As As As As Mg Mg As As As As As As As As Mg As As As As Mg", "substrate_atoms": 140, "positions_from_the_learned_potential_A": [[1.52, 5.85, 8.11], [2.09, 2.39, 7.93], [3.32, 0.11, 8.79], [0.17, 0.0, 9.17], [0.89, 3.89, 8.72], [2.9, 6.04, 9.37], [3.02, 1.84, 9.32], [2.83, 4.23, 9.64], [4.53, 1.93, 10.31], [1.7, 6.45, 10.64], [4.52, 6.17, 10.44], [1.82, 1.91, 10.69], [0.56, 4.07, 11.63], [2.76, 3.93, 11.94], [2.68, 0.22, 12.07], [0.26, 2.15, 11.8], [0.34, 5.93, 11.89], [0.4, 0.29, 12.24], [1.91, 5.86, 13.13], [4.4, 2.4, 13.18], [1.73, 2.33, 13.28], [4.62, 5.86, 13.41], [3.15, 0.26, 14.38], [0.06, 0.04, 14.59], [0.1, 3.84, 14.59], [3.06, 5.91, 14.59], [3.02, 2.12, 14.59], [3.19, 4.06, 14.81], [4.58, 2.07, 15.78], [1.71, 6.17, 15.87], [4.41, 6.17, 16.0], [1.89, 2.07, 16.08], [0.5, 4.06, 17.06], [2.79, 3.84, 17.27], [2.76, 0.04, 17.27], [0.33, 2.12, 17.27], [0.37, 5.91, 17.27], [0.46, 0.26, 17.48], [1.92, 5.86, 18.46], [4.37, 2.37, 18.54], [1.68, 2.37, 18.67], [4.62, 5.86, 18.76], [3.15, 0.26, 19.73], [0.06, 0.04, 19.95], [0.1, 3.84, 19.95], [3.06, 5.91, 19.95], [3.02, 2.12, 19.95], [3.19, 4.06, 20.16], [4.58, 2.08, 21.21], [1.76, 6.15, 21.24], [4.41, 6.16, 21.37], [1.92, 2.03, 21.44], [0.56, 4.05, 22.4], [2.8, 3.89, 22.64], [2.69, 0.17, 22.48], [0.3, 2.17, 22.8], [0.35, 5.92, 22.71], [0.51, 0.29, 22.84], [1.98, 5.84, 23.86], [4.42, 2.41, 24.12], [1.76, 2.42, 24.08], [4.63, 5.71, 24.14], [2.92, 0.1, 25.17], [0.66, 15.09, 26.04], [5.35, 4.62, 25.77], [2.73, 6.31, 25.46], [3.08, 1.84, 25.1], [3.63, 5.33, 26.57], [1.17, 6.4, 26.43], [3.1, 2.25, 26.84], [1.59, 13.44, 8.11], [2.16, 9.99, 7.93], [3.39, 7.7, 8.79], [0.24, 7.6, 9.17], [0.96, 11.48, 8.72], [2.97, 13.64, 9.37], [3.09, 9.43, 9.32], [2.9, 11.82, 9.64], [4.6, 9.52, 10.31], [1.77, 14.04, 10.64], [4.59, 13.76, 10.44], [1.9, 9.5, 10.69], [0.63, 11.66, 11.63], [2.84, 11.52, 11.94], [2.75, 7.82, 12.07], [0.33, 9.75, 11.8], [0.41, 13.53, 11.89], [0.47, 7.89, 12.24], [1.99, 13.45, 13.13], [4.47, 9.99, 13.18], [1.8, 9.92, 13.28], [4.69, 13.46, 13.41], [3.23, 7.85, 14.38], [0.14, 7.64, 14.59], [0.17, 11.43, 14.59], [3.13, 13.51, 14.59], [3.1, 9.71, 14.59], [3.26, 11.65, 14.81], [4.65, 9.66, 15.78], [1.78, 13.76, 15.87], [4.48, 13.76, 16.0], [1.96, 9.66, 16.08], [0.57, 11.65, 17.06], [2.87, 11.43, 17.27], [2.83, 7.64, 17.27], [0.4, 9.71, 17.27], [0.44, 13.51, 17.27], [0.53, 7.85, 17.48], [2.0, 13.46, 18.46], [4.44, 9.96, 18.54], [1.75, 9.96, 18.67], [4.69, 13.46, 18.76], [3.23, 7.85, 19.73], [0.14, 7.64, 19.95], [0.17, 11.43, 19.95], [3.13, 13.51, 19.95], [3.1, 9.71, 19.95], [3.26, 11.65, 20.16], [4.58, 9.67, 21.18], [1.78, 13.75, 21.2], [4.47, 13.77, 21.36], [1.87, 9.72, 21.33], [0.47, 11.69, 22.5], [2.82, 11.47, 22.44], [2.81, 7.59, 22.59], [0.37, 9.6, 22.6], [0.41, 13.62, 22.65], [0.58, 7.81, 22.77], [1.97, 13.32, 23.7], [4.52, 9.88, 24.01], [1.77, 9.98, 23.83], [4.72, 13.49, 24.21], [3.17, 8.0, 25.29], [0.22, 8.33, 26.24], [0.26, 11.58, 24.91], [3.09, 13.47, 25.05], [2.96, 9.77, 25.1], [3.43, 11.6, 25.48], [1.84, 13.34, 26.38], [1.74, 9.93, 26.49], [0.41, 0.83, 52.35], [2.08, 13.85, 52.55], [4.93, 11.32, 52.08], [1.5, 3.07, 51.84], [3.66, 15.16, 51.26], [5.12, 4.33, 50.34], [1.03, 12.62, 50.71], [3.93, 10.05, 50.42], [2.12, 1.58, 50.0], [3.41, 6.41, 49.84], [4.68, 13.88, 49.47], [0.4, 8.87, 49.32], [4.07, 2.46, 48.88], [1.72, 5.16, 48.65], [2.97, 11.98, 48.67], [0.28, 0.59, 47.98], [4.32, 7.53, 47.9], [1.43, 10.11, 47.52], [3.05, 3.76, 47.16], [2.0, 13.89, 47.0], [0.74, 6.33, 46.8], [4.99, 11.34, 46.55], [1.16, 2.54, 46.34], [3.76, 15.13, 45.94], [2.38, 8.23, 45.83], [5.04, 4.45, 45.24], [1.05, 12.71, 45.13], [3.92, 10.14, 44.74], [2.2, 1.34, 44.52], [3.44, 6.35, 44.26], [4.65, 13.93, 44.05], [0.4, 8.93, 43.81], [4.09, 2.54, 43.6], [1.63, 5.13, 43.2], [3.01, 12.04, 43.09], [0.21, 0.64, 42.5], [4.34, 7.56, 42.38], [1.47, 10.13, 42.0], [3.05, 3.74, 41.77], [1.95, 13.93, 41.52], [0.74, 6.33, 41.31], [4.99, 11.34, 41.07], [1.16, 2.54, 40.86], [3.76, 15.13, 40.46], [2.38, 8.23, 40.35], [5.04, 4.45, 39.75], [1.05, 12.71, 39.64], [3.92, 10.14, 39.25], [2.2, 1.34, 39.03], [3.44, 6.35, 38.78], [4.65, 13.93, 38.56], [0.4, 8.93, 38.33], [4.09, 2.54, 38.11], [1.63, 5.13, 37.71], [3.01, 12.04, 37.6], [0.21, 0.64, 37.01], [4.34, 7.56, 36.89], [1.47, 10.13, 36.51], [3.05, 3.74, 36.28], [1.95, 13.93, 36.03], [0.74, 6.33, 35.82], [4.99, 11.34, 35.58], [1.16, 2.54, 35.37], [3.76, 15.13, 34.97], [2.38, 8.23, 34.86], [5.04, 4.45, 34.26], [1.05, 12.71, 34.15], [3.92, 10.14, 33.76], [2.2, 1.34, 33.54], [3.37, 6.28, 33.29], [4.7, 13.97, 33.07], [0.39, 8.85, 33.0], [4.01, 2.58, 32.55], [1.58, 5.11, 32.12], [3.06, 12.08, 32.18], [0.22, 0.8, 31.46], [4.4, 7.5, 31.5], [1.48, 10.13, 31.3], [3.04, 3.79, 30.67], [1.95, 14.01, 30.68], [0.63, 6.26, 30.22], [4.9, 11.01, 30.27], [1.06, 2.74, 29.65], [3.57, 0.02, 29.47], [2.42, 8.22, 29.81], [0.93, 12.56, 29.05], [4.13, 9.63, 28.41], [2.1, 1.36, 27.99], [4.52, 13.62, 27.89], [2.58, 11.57, 27.28]], "relaxed_positions_A": [[1.52, 5.85, 8.11], [2.09, 2.39, 7.93], [3.32, 0.11, 8.79], [0.17, 0.0, 9.17], [0.89, 3.89, 8.72], [2.9, 6.04, 9.37], [3.02, 1.84, 9.32], [2.83, 4.23, 9.64], [4.53, 1.93, 10.31], [1.7, 6.45, 10.64], [4.52, 6.17, 10.44], [1.82, 1.91, 10.69], [0.56, 4.07, 11.63], [2.76, 3.93, 11.94], [2.68, 0.22, 12.07], [0.26, 2.15, 11.8], [0.34, 5.93, 11.89], [0.4, 0.29, 12.24], [1.91, 5.86, 13.13], [4.4, 2.4, 13.18], [1.73, 2.33, 13.28], [4.62, 5.86, 13.41], [3.15, 0.26, 14.38], [0.06, 0.04, 14.59], [0.1, 3.84, 14.59], [3.06, 5.91, 14.59], [3.02, 2.12, 14.59], [3.19, 4.06, 14.81], [4.58, 2.07, 15.78], [1.71, 6.17, 15.87], [4.41, 6.17, 16.0], [1.89, 2.07, 16.08], [0.5, 4.06, 17.06], [2.79, 3.84, 17.27], [2.76, 0.04, 17.27], [0.33, 2.12, 17.27], [0.37, 5.91, 17.27], [0.46, 0.26, 17.48], [1.92, 5.86, 18.46], [4.37, 2.37, 18.54], [1.68, 2.37, 18.67], [4.62, 5.86, 18.76], [3.15, 0.26, 19.73], [0.06, 0.04, 19.95], [0.1, 3.84, 19.95], [3.06, 5.91, 19.95], [3.02, 2.12, 19.95], [3.19, 4.06, 20.16], [4.6, 2.07, 21.18], [1.75, 6.16, 21.24], [4.42, 6.17, 21.36], [1.92, 2.03, 21.45], [0.56, 4.05, 22.37], [2.8, 3.9, 22.68], [2.66, 0.17, 22.49], [0.29, 2.18, 22.81], [0.33, 5.91, 22.71], [0.49, 0.3, 22.84], [1.96, 5.83, 23.87], [4.39, 2.41, 24.09], [1.74, 2.45, 24.09], [4.6, 5.68, 24.13], [2.87, 0.09, 25.14], [0.66, 15.13, 26.17], [5.33, 4.63, 25.8], [2.69, 6.32, 25.47], [3.08, 1.83, 25.1], [3.62, 5.37, 26.59], [1.14, 6.38, 26.44], [3.19, 2.22, 26.84], [1.59, 13.44, 8.11], [2.16, 9.99, 7.93], [3.39, 7.7, 8.79], [0.24, 7.6, 9.17], [0.96, 11.48, 8.72], [2.97, 13.64, 9.37], [3.09, 9.43, 9.32], [2.9, 11.82, 9.64], [4.6, 9.52, 10.31], [1.77, 14.04, 10.64], [4.59, 13.76, 10.44], [1.9, 9.5, 10.69], [0.63, 11.66, 11.63], [2.84, 11.52, 11.94], [2.75, 7.82, 12.07], [0.33, 9.75, 11.8], [0.41, 13.53, 11.89], [0.47, 7.89, 12.24], [1.99, 13.45, 13.13], [4.47, 9.99, 13.18], [1.8, 9.92, 13.28], [4.69, 13.46, 13.41], [3.23, 7.85, 14.38], [0.14, 7.64, 14.59], [0.17, 11.43, 14.59], [3.13, 13.51, 14.59], [3.1, 9.71, 14.59], [3.26, 11.65, 14.81], [4.65, 9.66, 15.78], [1.78, 13.76, 15.87], [4.48, 13.76, 16.0], [1.96, 9.66, 16.08], [0.57, 11.65, 17.06], [2.87, 11.43, 17.27], [2.83, 7.64, 17.27], [0.4, 9.71, 17.27], [0.44, 13.51, 17.27], [0.53, 7.85, 17.48], [2.0, 13.46, 18.46], [4.44, 9.96, 18.54], [1.75, 9.96, 18.67], [4.69, 13.46, 18.76], [3.23, 7.85, 19.73], [0.14, 7.64, 19.95], [0.17, 11.43, 19.95], [3.13, 13.51, 19.95], [3.1, 9.71, 19.95], [3.26, 11.65, 20.16], [4.6, 9.65, 21.15], [1.78, 13.76, 21.2], [4.47, 13.78, 21.34], [1.89, 9.69, 21.35], [0.46, 11.68, 22.41], [2.78, 11.48, 22.46], [2.78, 7.6, 22.6], [0.35, 9.61, 22.61], [0.37, 13.62, 22.65], [0.56, 7.82, 22.79], [1.89, 13.28, 23.71], [4.45, 9.93, 23.98], [1.71, 10.03, 23.85], [4.63, 13.43, 24.15], [3.11, 8.02, 25.26], [0.19, 8.34, 26.3], [0.2, 11.6, 24.95], [3.03, 13.46, 25.05], [2.91, 9.78, 25.11], [3.37, 11.61, 25.51], [1.79, 13.36, 26.39], [1.7, 9.92, 26.51], [0.43, 0.84, 52.44], [2.1, 13.86, 52.64], [4.95, 11.33, 52.18], [1.52, 3.08, 51.94], [3.68, 15.17, 51.36], [5.14, 4.34, 50.44], [1.05, 12.63, 50.81], [3.95, 10.06, 50.52], [2.14, 1.59, 50.1], [3.43, 6.42, 49.94], [4.7, 13.9, 49.57], [0.42, 8.88, 49.41], [4.09, 2.47, 48.98], [1.74, 5.17, 48.75], [2.98, 11.99, 48.76], [0.3, 0.6, 48.08], [4.34, 7.54, 48.0], [1.45, 10.12, 47.62], [3.07, 3.77, 47.25], [2.02, 13.9, 47.1], [0.76, 6.34, 46.89], [5.0, 11.35, 46.65], [1.18, 2.55, 46.44], [3.78, 15.14, 46.04], [2.39, 8.24, 45.93], [5.06, 4.46, 45.33], [1.07, 12.72, 45.23], [3.94, 10.15, 44.84], [2.22, 1.35, 44.61], [3.45, 6.36, 44.36], [4.66, 13.94, 44.15], [0.42, 8.94, 43.91], [4.11, 2.55, 43.7], [1.65, 5.14, 43.3], [3.03, 12.05, 43.18], [0.22, 0.65, 42.6], [4.36, 7.57, 42.48], [1.48, 10.14, 42.09], [3.07, 3.75, 41.87], [1.97, 13.94, 41.62], [0.76, 6.34, 41.4], [5.0, 11.35, 41.16], [1.18, 2.55, 40.95], [3.78, 15.14, 40.55], [2.39, 8.24, 40.44], [5.06, 4.46, 39.85], [1.07, 12.72, 39.74], [3.94, 10.15, 39.35], [2.22, 1.35, 39.13], [3.45, 6.36, 38.87], [4.66, 13.94, 38.66], [0.42, 8.94, 38.42], [4.11, 2.55, 38.21], [1.65, 5.14, 37.81], [3.03, 12.05, 37.7], [0.22, 0.65, 37.11], [4.36, 7.57, 36.99], [1.48, 10.14, 36.61], [3.07, 3.75, 36.38], [1.97, 13.94, 36.13], [0.76, 6.34, 35.92], [5.0, 11.35, 35.67], [1.18, 2.55, 35.46], [3.78, 15.14, 35.06], [2.39, 8.24, 34.95], [5.06, 4.46, 34.36], [1.07, 12.72, 34.25], [3.94, 10.15, 33.86], [2.22, 1.35, 33.64], [3.38, 6.29, 33.37], [4.74, 14.01, 33.15], [0.41, 8.87, 33.08], [4.03, 2.6, 32.64], [1.6, 5.12, 32.18], [3.07, 12.11, 32.29], [0.25, 0.87, 31.52], [4.44, 7.51, 31.58], [1.52, 10.14, 31.37], [3.07, 3.81, 30.73], [1.93, 14.04, 30.74], [0.64, 6.26, 30.26], [4.93, 10.98, 30.31], [1.08, 2.81, 29.65], [3.57, 0.01, 29.52], [2.45, 8.19, 29.9], [0.92, 12.56, 29.11], [4.14, 9.6, 28.44], [2.14, 1.4, 28.03], [4.49, 13.59, 27.93], [2.55, 11.57, 27.31]], "largest_force_eV_per_A": 0.115}, "notes_on_the_results": {"warnings": ["BiAlO₃'s bare levels, and so the dipole, are those of its partly filled plane, and may be far from a real surface's. So may the line-up, where the crystals hardly bond.", "Alone, the slab of MgAs₄ has states deep in its gap, as a face that isn't fully reconstructed does. Its bare levels, the dipole and the work may therefore be far from a real surface's, and so may the line-up where the crystals hardly bond.", "The joined cell has rearranged, moving an atom of O in BiAlO₃ by 1.7 Å, and another search could end elsewhere.", "Alone, the slab of BiAlO₃ has rearranged, moving an atom of O by 2.3 Å, much as in the joined cell. Its bare levels are that slab's, and the work is measured against it.", "The comparison with measurements ranked the pairs of endings by their works of separation less the learned potential's costs of cutting their faces, and wasn't repeated with this ranking.", "The comparison with measurements had no search of the whole zone, and took every spin–orbit shift from r²SCAN, so it doesn't test how the edges of BiAlO₃ are found here."], "why_null": "Values of bare_ionisation_energy_eV, bare_electron_affinity_eV, work_of_separation_J_per_m2, interface_dipole_eV and other_endings that aren't known to be sound are left out."}, "run_times": ["structure search with the learned potential PET-MAD and D3 (230 atoms): 1,452 s on 16 vCPUs (Intel Xeon).", "r²SCAN+rVV10 potentials and edges of a bulk crystal in our DFT code, 2 runs (10 to 20 atoms): 5 to 9 s each on 16 vCPUs (AMD EPYC).", "HSE06 band edges of a bulk crystal in our DFT code, 2 runs (10 to 20 atoms): 10 to 27 s each on 16 vCPUs (AMD EPYC).", "r²SCAN+rVV10 relaxation of a slab in our DFT code, 7 runs (90 to 230 atoms): 139 to 2,972 s each on 16 vCPUs (AMD EPYC, Intel Xeon).", "r²SCAN+rVV10 single point of a slab in our DFT code, 7 runs (90 to 230 atoms): 91 to 688 s each on 16 vCPUs (AMD EPYC, Intel Xeon).", "r²SCAN+rVV10 single points of two or three slabs that differ in their far faces, for the ranking, in our DFT code, 2 runs (70 to 90 atoms): 84 to 785 s each on 16 vCPUs (Intel Xeon).", "HSE06 band edges of BiAlO₃, at listed points and over the zone, in our DFT code (10 atoms): 27 s on 16 vCPUs (AMD EPYC).", "HSE06 band edges of BiAlO₃ over the zone, without and with spin–orbit coupling, each started from r²SCAN, in our DFT code (10 atoms): 549 s on 16 vCPUs (Intel Xeon).", "HSE06 band edges of MgAs₄, at listed points and over the zone, in our DFT code (20 atoms): 28 s on 16 vCPUs (AMD EPYC)."]}